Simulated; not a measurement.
{"series": "Ordered monolayers: R = biphenyl-4-yl; bare Au(111); 3.92 molecules per nm²", "what_changes": "the head", "about": "These values are gathered from the members' own records, and the series may have further members that aren't given here. A pair of members is compared in the methods that have both. The methods disagree on it if two put it in opposite orders, each by more than any stated margin, and it's otherwise too close to tell if one is within that margin. Signs are counted likewise. A percentage is null where the mean size is within the margin. Agreement between methods doesn't show that they're right.", "quantities": [{"quantity": "the energy of the equation, per molecule, in eV", "methods_and_checks": ["Plane-wave PAW DFT in VASP 6.6.1, at 0 K with no vibrations. rev-vdW-DF2 relaxed the structures, and r²SCAN+rVV10, optB88-vdW and BEEF-vdW are single points on those. These calculations missed our marks against measured monolayers, as their changes of work function are off by 69 to 87%, mostly too negative, and their energies are unchecked. A second, harder search of 55 random layers found a packing over 0.1 eV lower for 3 of them, by up to 0.3 eV (16%). It moved their changes of work function, which depend strongly on the packing, by about 0.14 eV (12%) on average, and by up to 1.6 eV."], "members": [{"member": "R–COOH → RCOO* + ½ H₂", "rev-vdW-DF2": -0.3, "r²SCAN+rVV10": -0.42, "optB88-vdW": -0.6, "BEEF-vdW": 0.09}, {"member": "R–PO(OH)₂ → RPO₃H* + ½ H₂", "rev-vdW-DF2": -1.04, "r²SCAN+rVV10": -1.23, "optB88-vdW": -1.4, "BEEF-vdW": -0.39}, {"member": "R–SH → RS* + ½ H₂", "rev-vdW-DF2": -1.17, "r²SCAN+rVV10": -1.31, "optB88-vdW": -1.38, "BEEF-vdW": -0.44}], "agreement": {"margin": 0.1, "all methods": {"on_each_member's_sign": {"agree": 2, "disagree": 0, "too_close_to_tell": 1}, "on_each_pair's_order": {"agree": 2, "disagree": 0, "too_close_to_tell": 1}}, "r²SCAN+rVV10 against rev-vdW-DF2": {"on_each_member's_sign": {"agree": 3, "disagree": 0}, "on_each_pair's_order": {"agree": 2, "disagree": 0, "too_close_to_tell": 1}, "mean_difference": -0.15, "mean_absolute_difference_as_percent_of_the_mean_size": 17.9, "mean_absolute_difference_in_changes_between_members_as_percent_of_their_mean_size": 8.0}, "optB88-vdW against rev-vdW-DF2": {"on_each_member's_sign": {"agree": 3, "disagree": 0}, "on_each_pair's_order": {"agree": 2, "disagree": 0, "too_close_to_tell": 1}, "mean_difference": -0.29, "mean_absolute_difference_as_percent_of_the_mean_size": 34.7, "mean_absolute_difference_in_changes_between_members_as_percent_of_their_mean_size": 17.2}, "BEEF-vdW against rev-vdW-DF2": {"on_each_member's_sign": {"agree": 2, "disagree": 0, "too_close_to_tell": 1}, "on_each_pair's_order": {"agree": 2, "disagree": 0, "too_close_to_tell": 1}, "mean_difference": 0.59, "mean_absolute_difference_as_percent_of_the_mean_size": 70.5, "mean_absolute_difference_in_changes_between_members_as_percent_of_their_mean_size": 39.1}}}, {"quantity": "the change of work function, in eV", "methods_and_checks": ["Plane-wave PAW DFT in VASP 6.6.1, at 0 K with no vibrations. rev-vdW-DF2 relaxed the structures, and r²SCAN+rVV10, optB88-vdW and BEEF-vdW are single points on those. These calculations missed our marks against measured monolayers, as their changes of work function are off by 69 to 87%, mostly too negative, and their energies are unchecked. A second, harder search of 55 random layers found a packing over 0.1 eV lower for 3 of them, by up to 0.3 eV (16%). It moved their changes of work function, which depend strongly on the packing, by about 0.14 eV (12%) on average, and by up to 1.6 eV."], "members": [{"member": "R–COOH → RCOO* + ½ H₂", "rev-vdW-DF2": -1.13, "r²SCAN+rVV10": -1.01, "optB88-vdW": -1.09, "BEEF-vdW": -0.89}, {"member": "R–PO(OH)₂ → RPO₃H* + ½ H₂", "rev-vdW-DF2": -0.93, "r²SCAN+rVV10": -0.8, "optB88-vdW": -0.89, "BEEF-vdW": -0.7}, {"member": "R–SH → RS* + ½ H₂", "rev-vdW-DF2": -1.37, "r²SCAN+rVV10": -1.28, "optB88-vdW": -1.33, "BEEF-vdW": -1.14}], "agreement": {"margin": 0.3, "all methods": {"on_each_member's_sign": {"agree": 3, "disagree": 0}, "on_each_pair's_order": {"agree": 1, "disagree": 0, "too_close_to_tell": 2}}, "r²SCAN+rVV10 against rev-vdW-DF2": {"on_each_member's_sign": {"agree": 3, "disagree": 0}, "on_each_pair's_order": {"agree": 1, "disagree": 0, "too_close_to_tell": 2}, "mean_difference": 0.113, "mean_absolute_difference_as_percent_of_the_mean_size": 9.9, "mean_absolute_difference_in_changes_between_members_as_percent_of_their_mean_size": null}, "optB88-vdW against rev-vdW-DF2": {"on_each_member's_sign": {"agree": 3, "disagree": 0}, "on_each_pair's_order": {"agree": 1, "disagree": 0, "too_close_to_tell": 2}, "mean_difference": 0.04, "mean_absolute_difference_as_percent_of_the_mean_size": 3.5, "mean_absolute_difference_in_changes_between_members_as_percent_of_their_mean_size": null}, "BEEF-vdW against rev-vdW-DF2": {"on_each_member's_sign": {"agree": 3, "disagree": 0}, "on_each_pair's_order": {"agree": 1, "disagree": 0, "too_close_to_tell": 2}, "mean_difference": 0.233, "mean_absolute_difference_as_percent_of_the_mean_size": 20.4, "mean_absolute_difference_in_changes_between_members_as_percent_of_their_mean_size": null}}}]}